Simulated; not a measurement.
{"series": "Zn in conducting carbides, between the sites", "what_changes": "the host", "about": "These values are gathered from the members' own records, and the series may have further members that aren't given here. A pair of members is compared in the methods that have both. The methods disagree on it if two put it in opposite orders, each by more than any stated margin, and it's otherwise too close to tell if one is within that margin. Signs are counted likewise. A percentage is null where the mean size is within the margin. Agreement between methods doesn't show that they're right.", "quantities": [{"quantity": "the solution energy from the guest's element, in eV", "methods_and_checks": ["Calculated in the DFT code at 0 K, at r²SCAN's structures, which began from a learned potential's search. The other methods are single points. These solution energies haven't been checked against measurements."], "members": [{"member": "TiC", "note": "In its lowest form the guest has taken a host atom's site, and pushed that atom out.", "r²SCAN": 6.06, "PBEsol": 5.64, "RPBE": 5.64, "optB86b-vdW": 5.82}, {"member": "Ti₂AlC", "r²SCAN": 0.44, "PBEsol": 0.47, "RPBE": 0.6, "optB86b-vdW": 0.48}, {"member": "Ti₃SiC₂", "r²SCAN": 1.19, "PBEsol": 1.28, "RPBE": 1.35, "optB86b-vdW": 1.41}, {"member": "V₂AlC", "r²SCAN": 2.8, "PBEsol": 2.76, "RPBE": 2.79, "optB86b-vdW": 2.68}, {"member": "ZrC", "r²SCAN": 5.52, "PBEsol": 5.69, "RPBE": 5.74, "optB86b-vdW": 5.75}, {"member": "NbC", "note": "Its own record lists a doubt.", "r²SCAN": 6.89, "PBEsol": 7.09, "RPBE": 7.09, "optB86b-vdW": 7.08}, {"member": "Mo₂C", "r²SCAN": 4.36, "PBEsol": 4.37, "RPBE": 4.48, "optB86b-vdW": 4.27}, {"member": "hexagonal MoC", "r²SCAN": 6.57, "PBEsol": 6.63, "RPBE": 6.75, "optB86b-vdW": 6.64}, {"member": "HfC", "r²SCAN": 6.27, "PBEsol": 6.39, "RPBE": 6.39, "optB86b-vdW": 6.44}, {"member": "TaC", "r²SCAN": 8.1, "PBEsol": 8.14, "RPBE": 8.2, "optB86b-vdW": 8.14}, {"member": "Ta₂AlC", "r²SCAN": 1.45, "PBEsol": 1.38, "RPBE": 1.59, "optB86b-vdW": 1.42}, {"member": "Ta₂C", "r²SCAN": 4.86, "PBEsol": 4.48, "RPBE": 4.75, "optB86b-vdW": 4.6}, {"member": "WC", "r²SCAN": 7.33, "PBEsol": 7.35, "RPBE": 7.49, "optB86b-vdW": 7.4}, {"member": "W₂C", "r²SCAN": 4.24, "PBEsol": 4.12, "RPBE": 4.36, "optB86b-vdW": 4.02}], "agreement": {"margin": 0.05, "all methods": {"on_each_member's_sign": {"agree": 14, "disagree": 0}, "on_each_pair's_order": {"agree": 89, "disagree": 1, "too_close_to_tell": 1}}, "PBEsol against r²SCAN": {"on_each_member's_sign": {"agree": 14, "disagree": 0}, "on_each_pair's_order": {"agree": 90, "disagree": 0, "too_close_to_tell": 1}, "mean_difference": -0.0207, "mean_absolute_difference_as_percent_of_the_mean_size": 2.7, "mean_absolute_difference_in_changes_between_members_as_percent_of_their_mean_size": 7.0}, "RPBE against r²SCAN": {"on_each_member's_sign": {"agree": 14, "disagree": 0}, "on_each_pair's_order": {"agree": 90, "disagree": 1}, "mean_difference": 0.0814, "mean_absolute_difference_as_percent_of_the_mean_size": 3.4, "mean_absolute_difference_in_changes_between_members_as_percent_of_their_mean_size": 5.5}, "optB86b-vdW against r²SCAN": {"on_each_member's_sign": {"agree": 14, "disagree": 0}, "on_each_pair's_order": {"agree": 90, "disagree": 0, "too_close_to_tell": 1}, "mean_difference": 0.005, "mean_absolute_difference_as_percent_of_the_mean_size": 3.0, "mean_absolute_difference_in_changes_between_members_as_percent_of_their_mean_size": 7.1}}}, {"quantity": "the migration barrier as an interstitial, along the easiest direction, in eV", "methods_and_checks": ["Calculated in the DFT code at 0 K, at r²SCAN's structures, which began from a learned potential's search. The other methods are single points. Interstitials' barriers in compounds haven't been checked against measurements."], "members": [{"member": "TiC", "note": "In its lowest form the guest has taken a host atom's site, and pushed that atom out.", "r²SCAN": 2.4, "PBEsol": 2.98, "RPBE": 2.74, "optB86b-vdW": 2.73}, {"member": "Ti₂AlC", "r²SCAN": 0.36, "PBEsol": 0.35, "RPBE": 0.28, "optB86b-vdW": 0.32}, {"member": "Ti₃SiC₂", "r²SCAN": 0.21, "PBEsol": 0.19, "RPBE": 0.16, "optB86b-vdW": 0.16}, {"member": "V₂AlC", "r²SCAN": 0.48, "PBEsol": 0.46, "RPBE": 0.38, "optB86b-vdW": 0.42}, {"member": "ZrC", "r²SCAN": 1.53, "PBEsol": 1.55, "RPBE": 1.42, "optB86b-vdW": 1.48}, {"member": "NbC", "note": "Its own record lists a doubt.", "r²SCAN": 2.2, "PBEsol": 2.26, "RPBE": 2.07, "optB86b-vdW": 2.15}, {"member": "Mo₂C", "r²SCAN": 1.5, "PBEsol": 1.54, "RPBE": 1.4, "optB86b-vdW": 1.47}, {"member": "hexagonal MoC", "r²SCAN": 2.2, "PBEsol": 1.89, "RPBE": 1.83, "optB86b-vdW": 1.93}, {"member": "HfC", "r²SCAN": 1.72, "PBEsol": 1.72, "RPBE": 1.59, "optB86b-vdW": 1.64}, {"member": "TaC", "r²SCAN": 2.23, "PBEsol": 2.31, "RPBE": 2.1, "optB86b-vdW": 2.19}, {"member": "Ta₂AlC", "r²SCAN": 0.54, "PBEsol": 0.53, "RPBE": 0.44, "optB86b-vdW": 0.49}, {"member": "Ta₂C", "r²SCAN": 3.6, "PBEsol": 3.71, "RPBE": 3.5, "optB86b-vdW": 3.57}, {"member": "WC", "r²SCAN": 3.2, "PBEsol": 2.81, "RPBE": 2.78, "optB86b-vdW": 2.85}, {"member": "W₂C", "r²SCAN": 1.61, "PBEsol": 1.68, "RPBE": 1.52, "optB86b-vdW": 1.6}], "agreement": {"margin": 0.05, "all methods": {"on_each_member's_sign": {"agree": 14, "disagree": 0}, "on_each_pair's_order": {"agree": 85, "disagree": 1, "too_close_to_tell": 5}}, "PBEsol against r²SCAN": {"on_each_member's_sign": {"agree": 14, "disagree": 0}, "on_each_pair's_order": {"agree": 85, "disagree": 1, "too_close_to_tell": 5}, "mean_difference": 0.0143, "mean_absolute_difference_as_percent_of_the_mean_size": 7.2, "mean_absolute_difference_in_changes_between_members_as_percent_of_their_mean_size": 17.5}, "RPBE against r²SCAN": {"on_each_member's_sign": {"agree": 14, "disagree": 0}, "on_each_pair's_order": {"agree": 86, "disagree": 0, "too_close_to_tell": 5}, "mean_difference": -0.112, "mean_absolute_difference_as_percent_of_the_mean_size": 9.5, "mean_absolute_difference_in_changes_between_members_as_percent_of_their_mean_size": 13.0}, "optB86b-vdW against r²SCAN": {"on_each_member's_sign": {"agree": 14, "disagree": 0}, "on_each_pair's_order": {"agree": 86, "disagree": 0, "too_close_to_tell": 5}, "mean_difference": -0.0557, "mean_absolute_difference_as_percent_of_the_mean_size": 6.1, "mean_absolute_difference_in_changes_between_members_as_percent_of_their_mean_size": 11.3}}}]}